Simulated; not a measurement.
{"material": "P6₃/mmc AuSn(10-11) on Fm-3m GeTe(100)", "family": "metals on semiconductors and insulators", "design": {"substrate": "GeTe Fm-3m", "film": "AuSn", "fit": 1}, "method": "One abrupt interface between two stoichiometric slabs in vacuum, at 0 K, with the film strained to the substrate. Indices are on the axes of each space group's standard setting. Each crystal was relaxed beforehand in r²SCAN+rVV10 in VASP. The learned potential PET-MAD ranked its faces and endings, and with D3 chose the arrangement, and but for magnetic metals and some other magnets set the film's thinning and inner displacements and each slab's far face, which DFT holds as they are. r²SCAN+rVV10 in our DFT code (PAW, 480 eV, dipole correction) relaxed up to 6 Å on each side of the interface, and the same atoms of each slab alone, for up to three pairs of endings. The values are those of the pair with the highest work of separation less the cost of its two cuts, which is the potential's. That pair's bare film is then compared, by its shape, with a table, made once beforehand, of the substrates that this library's calculations relaxed for the same cut of its face. Here the most like of them lies clearly above the lowest in a cell that tiles this one, of those with no more paired anions. So the film is also started from that lowest slab, strained to fit, and relaxed and run in the same way as the search's. It ends 0.07 J/m² lower, so the work of separation, the film's bare levels and the dipole are that film's. Band edges are those of the unstrained bulk crystals in HSE06, plus any spin–orbit shift, lined up by the atoms' potentials in each slab's middle, and followed to the interface along any field there. The spin–orbit shifts of GeTe are HSE06's own, on that build. They're how far the whole zone's edges move, against the mean potential, when the coupling is turned on.", "check_against_measurements": {"summary": "The barriers were compared with published measurements on 249 pairs, whatever face was measured and with a pair's two barriers related by its measured gap, and were 0.45 eV off for electrons and 0.53 for holes (root mean square), with the largest misses on wide gaps. Their differences between two substrates under one metal beat predicting none, though for electrons only narrowly without the gaps of over 5 eV, but those between two metals on one substrate didn't: they were 0.44 eV off against 0.38, though 70% of those measured at 0.2 eV or more had the right sign. The works were compared with those of 62 pairs, mostly from liquid drops on ceramics or glass and then raised by 28% (the median by which the solid metals' calculated surface energies exceed their liquids' measured surface tensions), and were 0.76 J/m² too high on average, most of all on nitrides, SiC and diamond, and their differences were worse than predicting none (1.04 against 0.54 J/m²). The dipole is unchecked. Where two metals' barriers were calculated to differ by 0.65 eV or more, the measured difference was typically a third of that, so a ranking of metals is the calculation's, and may not hold in real contacts. The 25 electron barriers that were calculated at 0.6 eV or less, with 1.5 eV or more for holes, were 0.5 eV too low on average. About a fifth of the library was added after this comparison: most of its magnets, ordered alloys and semimetals, every crystal of over 24 atoms, and those with Pr, Nd or a noble gas. Eleven electron barriers with those metals, seven of them Cr's, were then 0.77 eV off, or 0.43 without Cr on BN, which was 2.2 eV too low. Three more were stopped unfinished.", "properties": {"electron barrier": {"bar": "missed, with an error in a change of substrate of 0.63 eV, against a bar of 0.40 and 1.31 for predicting no change", "least_change_taken_as_resolved": "0.65 eV"}, "hole barrier": {"bar": "missed, with an error in a change of substrate of 0.80 eV, against a bar of 0.40 and 1.71 for predicting no change", "least_change_taken_as_resolved": "0.8 eV"}}, "failed": {"a barrier's change between two metals on one substrate": "an error of 0.44 eV, against a bar of 0.40 and 0.38 for predicting no change", "work of separation": "an error in a change of 1.04 J/m², against a bar of 0.45 and 0.54 for predicting no change"}}, "known_limit": "Against measurements of liquid metals on crystals with a gap, this method's works of separation did worse than predicting no change. They are those of ideal, clean faces, and can be many times the measured ones, above all on diamond, SiC and nitrides. Our DFT code often warns that a k-mesh, which is shifted off Γ, lacks the crystal's symmetry. For 107 bulk crystals with that warning, the HSE06 gaps were within 0.1 eV of VASP's. Its effect on the slabs is untested.", "warnings": ["Nothing tests how far the two crystals would react in time, or whether this interface could be grown. Other faces, endings or oxygen contents can give very different values."], "caution": "Some of these results are doubtful; see the notes after them.", "substrate": {"formula": "GeTe", "space_group": "Fm-3m", "lattice_lengths_A": [5.945, 5.945, 5.945], "face": "(100)", "cells_in_the_ending": 1, "outer_planes_before_relaxing": "GeTe, GeTe at 3.0 Å", "on_the_relaxed_bare_face": "each element's outermost atom lies at a depth of 0.0 Å for Te and 0.2 Å for Ge", "hse06_gap_eV": 0.26, "r2scan_rvv10_gap_without_spin_orbit_coupling_eV": 0.12, "spin_orbit_coupling_included": true, "bare_ionisation_energy_eV": 4.31, "bare_electron_affinity_eV": 4.05}, "film": {"formula": "AuSn", "space_group": "P6_3/mmc", "lattice_lengths_A": [4.334, 4.334, 5.586], "face": "(10-11)", "cells_in_the_ending": 1, "outer_planes_before_relaxing": "Au, AuSn at 1.4 Å, Sn at 1.8 Å", "on_the_relaxed_bare_face": "each element's outermost atom lies at a depth of 0.0 Å for Sn and 0.7 Å for Au", "note": "The lattice lengths are the unstrained crystal's, and the bare levels the strained film's.", "bare_work_function_eV": 4.32}, "fit": "3 cells of AuSn(10-11) on 5 of GeTe(100), with [01-1-1] along [01-3], in 88.3 Å² and 128 atoms; the film is strained by +2.2% and −1.2% in the plane and −0.5% along its normal", "values": {"electron_barrier_eV": 0.34, "hole_barrier_eV": -0.08, "work_of_separation_J_per_m2": 0.81, "shortest_distance_across_A": 2.56, "interface_dipole_eV": -0.07}, "standard_errors": {"electron_barrier_eV": 0.2, "hole_barrier_eV": 0.2, "interface_dipole_eV": 0.2}, "definitions": {"electron_barrier_eV": "The substrate's conduction edge less the Fermi level.", "hole_barrier_eV": "The Fermi level less the substrate's valence edge.", "work_of_separation_J_per_m2": "The energy to part the interface into two relaxed slabs, with the film still strained.", "shortest_distance_across_A": "The shortest distance between an atom of the substrate and one of the film.", "interface_dipole_eV": "How far joining raises the film's levels against the substrate's, from where a common vacuum level puts them.", "standard_errors": "Rough allowances for tied endings, a field in a slab, charge in r²SCAN's bands or a semimetal's gap on the k-mesh. They aren't statistical, and leave out the method's own error."}, "search": ["the learned potential PET-MAD, with D3's dispersion, relaxed 32 placings of 2 pairs of endings, and has a work of separation of 0.90 J/m² for this one, against its own bare slabs", "GeTe ends, before relaxing and in one cell of its face, in GeTe, GeTe at 3.0 Å", "AuSn ends, before relaxing and in one cell of its face, in Au, AuSn at 1.4 Å, Sn at 1.8 Å"], "other_endings": ["with AuSn ending in AuSn, Sn at 0.5 Å, Au at 1.8 Å, the search's own cells rank 0.10 J/m² behind in the same DFT, and that pair was taken no further"], "bonding": "shortest distance across 2.56 Å (Au–Ge, the film's atom first); contacts within 1.17 times their covalent radii and 0.7 Å of both atoms' shortest: Au–Ge 4.5 per nm² at 2.56–2.78 Å, Au–Te 3.4 per nm² at 2.80–3.08 Å", "structure": {"cell_A": [[4.204, 8.407, 0.0], [-8.407, 4.204, 0.0], [0.0, 0.0, 48.0]], "symbols": "Ge Te Ge Te Ge Te Ge Te Ge Te Ge Te Ge Te Ge Te Ge Te Ge Te Ge Te Ge Te Ge Te Ge Te Ge Te Ge Te Ge Te Ge Te Ge Te Ge Te Ge Te Ge Te Ge Te Ge Te Ge Te Ge Te Ge Te Ge Te Ge Te Ge Te Ge Te Ge Te Ge Te Ge Te Ge Te Ge Te Ge Te Ge Te Ge Te Ge Te Sn Au Sn Au Sn Au Sn Au Sn Au Sn Au Sn Au Sn Au Sn Au Sn Au Sn Au Sn Au Sn Au Sn Au Sn Au Sn Au Sn Au Sn Au Sn Au Sn Au Sn Au Sn Au Sn Au Sn Au", "substrate_atoms": 80, "positions_from_the_learned_potential_A": [[-2.1, 6.47, 7.28], [-4.2, 4.08, 7.11], [-4.21, 4.3, 9.94], [-2.1, 6.2, 10.06], [-2.1, 6.31, 13.09], [-4.2, 4.2, 13.09], [-4.2, 4.2, 16.06], [-2.1, 6.31, 16.06], [-2.1, 6.31, 19.03], [-4.2, 4.2, 19.03], [-4.2, 4.2, 22.0], [-2.1, 6.31, 22.0], [-2.12, 6.1, 24.95], [-4.2, 4.26, 24.94], [-4.14, 4.01, 28.55], [-2.15, 6.37, 27.8], [-2.1, 10.68, 7.28], [-4.2, 8.29, 7.11], [-4.21, 8.5, 9.94], [-2.1, 10.41, 10.06], [-2.1, 10.51, 13.09], [-4.2, 8.41, 13.09], [-4.2, 8.41, 16.06], [-2.1, 10.51, 16.06], [-2.1, 10.51, 19.03], [-4.2, 8.41, 19.03], [-4.2, 8.41, 22.0], [-2.1, 10.51, 22.0], [-2.1, 10.39, 25.0], [-4.2, 8.49, 25.0], [-4.29, 8.2, 27.9], [-2.07, 10.62, 27.93], [-6.3, 6.47, 7.28], [-4.2, 12.49, 7.11], [-0.0, 0.09, 9.94], [-6.3, 6.2, 10.06], [-6.31, 6.31, 13.09], [0.0, 0.0, 13.09], [0.0, 0.0, 16.06], [-6.31, 6.31, 16.06], [-6.31, 6.31, 19.03], [0.0, 0.0, 19.03], [0.0, 0.0, 22.0], [-6.31, 6.31, 22.0], [-6.27, 6.15, 25.03], [-0.0, 0.07, 25.03], [-4.23, 12.3, 27.91], [-6.27, 6.34, 27.91], [2.1, 6.47, 7.28], [0.0, 4.08, 7.11], [-0.0, 4.3, 9.94], [2.1, 6.2, 10.06], [2.1, 6.31, 13.09], [0.0, 4.2, 13.09], [0.0, 4.2, 16.06], [2.1, 6.31, 16.06], [2.1, 6.31, 19.03], [0.0, 4.2, 19.03], [0.0, 4.2, 22.0], [2.1, 6.31, 22.0], [2.1, 6.16, 25.04], [0.0, 4.25, 25.0], [-0.01, 3.98, 27.95], [2.09, 6.29, 27.9], [-2.1, 2.27, 7.28], [0.0, 8.29, 7.11], [-0.0, 8.5, 9.94], [-2.1, 2.0, 10.06], [-2.1, 2.1, 13.09], [0.0, 8.41, 13.09], [0.0, 8.41, 16.06], [-2.1, 2.1, 16.06], [-2.1, 2.1, 19.03], [0.0, 8.41, 19.03], [0.0, 8.41, 22.0], [-2.1, 2.1, 22.0], [-2.14, 2.0, 25.06], [0.0, 8.47, 25.05], [0.01, 8.18, 27.88], [-2.1, 2.15, 27.91], [-2.44, 2.32, 40.89], [0.7, 8.02, 40.6], [-1.49, 9.62, 40.55], [3.16, 8.86, 39.23], [0.81, 8.09, 37.79], [-1.6, 9.61, 37.63], [-2.62, 6.93, 37.48], [-3.57, 1.96, 36.08], [-1.76, 9.57, 34.75], [-1.36, 2.69, 34.56], [1.86, 8.43, 34.38], [-0.53, 7.59, 33.11], [-1.59, 2.7, 31.76], [1.6, 8.41, 31.53], [-0.75, 9.88, 31.32], [-0.34, 0.79, 30.19], [-3.85, 6.52, 40.89], [-4.9, 3.82, 40.6], [-7.09, 5.42, 40.55], [-2.44, 4.66, 39.23], [-4.79, 3.88, 37.79], [-7.2, 5.41, 37.63], [-4.02, 11.14, 37.48], [-4.97, 6.16, 36.08], [-7.34, 5.35, 34.75], [-2.78, 6.87, 34.54], [-3.75, 4.22, 34.22], [-6.13, 3.44, 33.01], [-2.93, 6.76, 31.69], [-4.03, 4.14, 31.13], [-6.35, 5.73, 31.23], [-1.39, 4.93, 30.14], [3.16, 6.52, 40.89], [-6.31, 8.02, 40.6], [-0.08, 5.42, 40.55], [-3.85, 8.86, 39.23], [-6.19, 8.09, 37.79], [-0.2, 5.41, 37.63], [-1.22, 2.73, 37.48], [2.04, 6.16, 36.08], [-0.35, 5.34, 34.78], [-4.16, 11.11, 34.55], [-5.12, 8.45, 34.37], [0.91, 3.44, 33.09], [-4.37, 11.06, 31.7], [-5.29, 8.33, 31.47], [0.83, 5.72, 31.35], [-3.03, 9.08, 30.08]], "relaxed_positions_A": [[-2.1, 6.47, 7.28], [-4.2, 4.08, 7.11], [-4.21, 4.3, 9.94], [-2.1, 6.2, 10.06], [-2.1, 6.31, 13.09], [-4.2, 4.2, 13.09], [-4.2, 4.2, 16.06], [-2.1, 6.31, 16.06], [-2.1, 6.31, 19.03], [-4.2, 4.2, 19.03], [-4.2, 4.2, 22.0], [-2.1, 6.31, 22.0], [-2.13, 6.08, 24.96], [-4.2, 4.21, 24.95], [-4.16, 4.06, 28.61], [-2.14, 6.34, 27.85], [-2.1, 10.68, 7.28], [-4.2, 8.29, 7.11], [-4.21, 8.5, 9.94], [-2.1, 10.41, 10.06], [-2.1, 10.51, 13.09], [-4.2, 8.41, 13.09], [-4.2, 8.41, 16.06], [-2.1, 10.51, 16.06], [-2.1, 10.51, 19.03], [-4.2, 8.41, 19.03], [-4.2, 8.41, 22.0], [-2.1, 10.51, 22.0], [-2.11, 10.39, 25.0], [-4.2, 8.44, 24.99], [-4.33, 8.18, 27.9], [-2.02, 10.59, 27.97], [-6.3, 6.47, 7.28], [-4.2, 12.49, 7.11], [-0.0, 0.09, 9.94], [-6.3, 6.2, 10.06], [-6.31, 6.31, 13.09], [0.0, 0.0, 13.09], [0.0, 0.0, 16.06], [-6.31, 6.31, 16.06], [-6.31, 6.31, 19.03], [0.0, 0.0, 19.03], [0.0, 0.0, 22.0], [-6.31, 6.31, 22.0], [-6.29, 6.14, 25.05], [0.0, 0.03, 25.0], [-4.22, 12.26, 27.89], [-6.3, 6.28, 27.94], [2.1, 6.47, 7.28], [0.0, 4.08, 7.11], [-0.0, 4.3, 9.94], [2.1, 6.2, 10.06], [2.1, 6.31, 13.09], [0.0, 4.2, 13.09], [0.0, 4.2, 16.06], [2.1, 6.31, 16.06], [2.1, 6.31, 19.03], [0.0, 4.2, 19.03], [0.0, 4.2, 22.0], [2.1, 6.31, 22.0], [2.09, 6.14, 25.06], [0.0, 4.2, 25.0], [-0.06, 3.98, 27.99], [2.07, 6.25, 27.93], [-2.1, 2.27, 7.28], [0.0, 8.29, 7.11], [-0.0, 8.5, 9.94], [-2.1, 2.0, 10.06], [-2.1, 2.1, 13.09], [0.0, 8.41, 13.09], [0.0, 8.41, 16.06], [-2.1, 2.1, 16.06], [-2.1, 2.1, 19.03], [0.0, 8.41, 19.03], [0.0, 8.41, 22.0], [-2.1, 2.1, 22.0], [-2.15, 1.99, 25.08], [-0.0, 8.43, 25.07], [-0.0, 8.2, 27.9], [-2.14, 2.12, 27.96], [-2.4, 2.29, 40.94], [0.74, 8.0, 40.65], [-1.44, 9.6, 40.6], [3.2, 8.83, 39.28], [0.86, 8.06, 37.84], [-1.56, 9.59, 37.68], [-2.58, 6.91, 37.54], [-3.52, 1.93, 36.13], [-1.71, 9.57, 34.76], [-1.33, 2.68, 34.59], [1.86, 8.39, 34.43], [-0.52, 7.56, 33.08], [-1.57, 2.7, 31.79], [1.63, 8.41, 31.6], [-0.74, 9.85, 31.27], [-0.39, 0.83, 30.14], [-3.8, 6.5, 40.94], [-4.86, 3.79, 40.65], [-7.05, 5.4, 40.6], [-2.4, 4.63, 39.28], [-4.75, 3.86, 37.84], [-7.16, 5.39, 37.68], [-3.98, 11.11, 37.54], [-4.93, 6.14, 36.13], [-7.31, 5.32, 34.78], [-2.74, 6.87, 34.59], [-3.76, 4.2, 34.29], [-6.1, 3.42, 32.99], [-2.92, 6.79, 31.72], [-4.0, 4.14, 31.21], [-6.36, 5.71, 31.2], [-1.42, 4.94, 30.22], [3.2, 6.5, 40.94], [-6.26, 8.0, 40.65], [-0.04, 5.4, 40.6], [-3.8, 8.83, 39.28], [-6.15, 8.06, 37.84], [-0.16, 5.39, 37.68], [-1.18, 2.71, 37.54], [2.08, 6.14, 36.13], [-0.31, 5.34, 34.8], [-4.14, 11.08, 34.52], [-5.12, 8.41, 34.41], [0.91, 3.42, 33.09], [-4.3, 11.11, 31.65], [-5.28, 8.33, 31.57], [0.91, 5.74, 31.23], [-3.11, 9.1, 30.07]], "largest_force_eV_per_A": 0.021}, "notes_on_the_results": {"warnings": ["Spin–orbit coupling may close or invert GeTe's gap, so its edges may be out by a few tenths of an eV.", "The Fermi level has reached r²SCAN's own valence band, whose carriers hold it back, so the barriers are less sure. The edges are read just behind the relaxed atoms.", "A negative barrier's size isn't reliable, since the edges were corrected after the charge had settled, and the k-mesh misses the band's extremum. It means that there is little or no barrier, and that the other is about the gap.", "Alone, the slab of AuSn has rearranged, moving an atom of Sn by 3.1 Å. Its bare levels are that slab's, and the work is measured against it.", "The joined cell is the search's own, and wasn't started again from the lower bare film, so it may not be the lowest. A lower one would have a higher work, and could have another line-up and dipole.", "The comparison with measurements had each search's own bare slabs and joined cell, so it doesn't test a work that is found this way.", "The comparison with measurements had no search of the whole zone, and took every spin–orbit shift from r²SCAN, so it doesn't test how the edges of GeTe are found here."]}, "run_times": ["structure search with the learned potential PET-MAD and D3 (128 atoms): 242 s on 16 vCPUs (AMD EPYC).", "r²SCAN+rVV10 potentials and edges of a bulk crystal in our DFT code (2 atoms): 3 s on 16 vCPUs (AMD EPYC).", "HSE06 band edges of a bulk crystal in our DFT code (2 atoms): 5 s on 16 vCPUs (AMD EPYC).", "r²SCAN+rVV10 relaxation of a slab in our DFT code, 5 runs (48 to 128 atoms): 55 to 494 s each on 16 vCPUs (AMD EPYC, Intel Xeon).", "r²SCAN+rVV10 single point of a slab in our DFT code, 2 runs (128 atoms): 217 to 247 s each on 60 vCPUs (AMD EPYC).", "r²SCAN+rVV10 single point of a slab in our DFT code, 3 runs (48 to 80 atoms): 51 to 172 s each on 16 vCPUs (AMD EPYC, Intel Xeon).", "r²SCAN+rVV10 relaxation of the film that starts from the table's slab in our DFT code (48 atoms): 136 s on 16 vCPUs (Intel Xeon).", "r²SCAN+rVV10 single point of the film that starts from the table's slab in our DFT code (48 atoms): 85 s on 16 vCPUs (Intel Xeon).", "HSE06 band edges of GeTe, at listed points and over the zone, in our DFT code (2 atoms): 10 s on 16 vCPUs (AMD EPYC).", "HSE06 band edges of GeTe over the zone, without and with spin–orbit coupling, each started from r²SCAN, in our DFT code (2 atoms): 27 s on 16 vCPUs (Intel Xeon)."]}